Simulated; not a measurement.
{"what": "One Ar atom of 50 eV hits bare monoclinic HfO₂(-111), along the normal, as an ion from a plasma would", "aimed_at": "a point 0.1 Å from the middle of the widest gap between the top atoms", "series": "Other records change one of the energy, the projectile, the angle, the aim and the surface.", "method": "Born–Oppenheimer dynamics on r²SCAN forces from plane-wave PAW DFT in VASP, at a cutoff of 400 eV, with the PAW files O_GW_new, Hf_sv_GW and Ar_GW, the Γ point, Gaussian smearing of 0.08 eV and no dipole correction. Our script moved the atoms by velocity Verlet, with a varying time step. The slab was relaxed in r²SCAN, to forces of 0.03 eV/Å, and starts at rest, with no thermal or zero-point motion. The Ar arrives as a neutral atom with 50 eV far from the surface, and stands for an ion that has been neutralised on its way in. The atoms at the slab's back are on weak springs, with friction and a mass of at least 16 daltons, so that they take up the shock as a deep solid would. Atoms over 4.6 Å to the side of the first contact have a weaker friction, which takes up what would have spread sideways, unless the projectile has touched them or they're off their sites. Spin-polarised states are tried as atoms come loose. They're also tried every 70 steps while a bond is broken. If a trial's state is lower, and the atom or group that gains the moment is loose, that gets the difference back as motion, having been pulled back by too high a state. Otherwise the difference is lost. Whatever comes clear of the slab is taken out of the cell, and its energy is corrected for the rest of its way by calculating it and the slab apart. The run ends 60 fs after the last atom had 1 eV or was on its way out, or at a limit of time or steps. It goes on for up to 510 fs after the hardest collision while a halogen, or a projectile heavier than He, is driven in and most of the energy is potential, since it may then rebound. If a bond has changed, an atom other than H is over 2 Å from its place, or the slab has gained or lost an atom, it's then relaxed with its back held, which is a sudden quench.", "surface": "The slab was cut from the bulk crystal, with 3 trilayers, of which the lowest is held. Its back is bare and relaxed. For this impact it was thickened by 3.2 Å of its crystal. The cell is Hf₄₈O₉₆, over 131 Å², and 12.0 Å thick. Here only 27 atoms count as its back, and the rest are free.", "known_errors": "This is one trajectory, and no yield or mean. The first collision changes smoothly with the aim and the energy, but what leaves and what damage stays can change wholly with a shift of a few tenths of an Å, as a real surface's vibrations would bring. The surface is undamaged, where one under a plasma is soon disordered. The electrons stay in their ground state, so an ion's neutralisation energy and any heating of the electrons are left out. Along the part of its path that lies no more than 1 Å outside the slab, Lindhard and Scharff's formula puts the projectile's loss to them at 2.5 eV (5% of its energy), which is only a rough guide for so slow an atom, and ignores the slab's gap, which should lessen it. The usual cells' sizes and frictions were tested with the learned potential NEP89 and a ZBL repulsion, on 780 impacts of Ar at 25 to 75 eV on 13 surfaces, against cells of about 800 to 1,500 atoms, which for the amorphous ones were wider but no deeper. The projectile's fate was the same in 97%, and the energy that it kept differed by a mean 0.4% of the impact's. Where either cell lost an atom off its top, both lost as many in about 70%. The counts of broken bonds differed by 28% of their mean. This sort of impact hasn't been checked against measurements.", "depths": "Depths count down from the host's top, which is the highest atom of its own elements in the slab at rest, outside any loose molecule, and are negative above that. Bonds are judged by distance.", "first_atoms_near_the_line_of_flight_in_r²SCAN": [{"atom": "O", "depth_Å": 1.97, "off_the_line_by_Å": 0.3, "bonded_to": "4 Hf", "its_shortest_bond_Å": 2.11, "Bader_charge_e": -1.35}, {"atom": "Hf", "depth_Å": 1.48, "off_the_line_by_Å": 1.78, "bonded_to": "6 O", "its_shortest_bond_Å": 2.05, "Bader_charge_e": 2.61}, {"atom": "Hf", "depth_Å": 4.08, "off_the_line_by_Å": 0.56, "bonded_to": "7 O", "its_shortest_bond_Å": 2.04, "Bader_charge_e": 2.65}, {"atom": "O", "depth_Å": 3.54, "off_the_line_by_Å": 1.81, "bonded_to": "4 Hf", "its_shortest_bond_Å": 2.09, "Bader_charge_e": -1.34}], "the_trajectory_in_r²SCAN": {"fs": 285, "steps": 145, "the_projectile's_greatest_depth_Å": 3.01, "its_closest_approaches_Å": {"Hf": 1.86, "O": 1.42}, "greatest_kinetic_energy_of_one_of_the_slab's_atoms_eV": {"O": {"in_the_trajectory": 15.14, "from_a_head-on_collision_of_two_free_atoms": 40.84}, "Hf": {"in_the_trajectory": 6.63, "from_a_head-on_collision_of_two_free_atoms": 29.89}}, "where_the_energy_is_at_the_end_eV": {"the_motion_of_all_that_left": 0.0, "the_motion_of_all_that_stayed": 14.31, "potential_energy": 25.12, "taken_up_by_friction": 10.84, "lost_by_the_total's_error": -0.27}, "some_steps": {"columns": ["fs", "the projectile's depth, Å", "its kinetic energy, eV", "its nearest atom, Å", "the slab's kinetic energy, eV", "the potential energy, eV"], "rows": [[0.8, -2.57, 50.03, "O 3.46", 0.0, -0.04], [5.0, -1.92, 49.99, "O 3.01", 0.0, 0.0], [9.2, -1.27, 49.61, "O 2.64", 0.0, 0.38], [13.4, -0.62, 48.2, "O 2.41", 0.03, 1.75], [17.7, 0.03, 43.64, "O 1.99", 0.26, 6.05], [22.5, 0.66, 29.26, "O 1.49", 3.14, 17.59], [24.8, 0.91, 20.81, "O 1.42", 7.18, 22.0], [29.8, 1.32, 9.7, "O 1.54", 8.78, 31.47], [72.3, 2.31, 0.69, "O 2.35", 23.01, 26.16], [146.2, 2.97, 0.23, "O 2.41", 16.54, 30.37], [188.6, 2.59, 0.1, "O 2.20", 18.02, 26.63], [272.8, 2.44, 0.11, "O 2.29", 15.72, 24.15]]}}, "the_hardest_collision": {"about": "The step with the greatest force on the projectile, before anything had left. Its potential energy counts from the slab at rest and the projectile far away, and is a single point in each method on r²SCAN's structures.", "fs": 24.8, "depth_Å": 0.91, "nearest_atom": "O", "distance_Å": 1.42, "r²SCAN_force_eV_per_Å": 36.1, "the_projectile's_kinetic_energy_eV": 20.81, "potential_energy_eV": {"r²SCAN": 22.0, "r²SCAN+rVV10": 21.75, "PBEsol": 20.72, "RPBE": 22.88}, "the_methods'_spread": "2.16 eV, which is 4% of the impact's energy"}, "afterwards": {"about": "The slab was relaxed in r²SCAN to forces of 0.06 eV/Å, which can leave a few tenths of an eV of strain. The lasting energy is that of this slab over the untouched slab's and the free projectile's. The other methods' are single points on r²SCAN's structures.", "lasting_energy_eV (negative is downhill)": {"r²SCAN": 8.38, "r²SCAN+rVV10": 8.18, "PBEsol": 7.87, "RPBE": 8.54}, "methods_on_its_sign": "they agree", "starting_places_with_no_like_atom_within_1_Å": "1 Hf and 2 O", "the_projectile's_place": "0.10 -0.43 -2.49", "the_furthest_moves_of_over_1_Å": ["O from 0.19 -0.24 -1.97 to 3.10 -4.62 -2.49", "O from 3.10 -4.87 -2.50 to 3.47 -7.32 -2.00", "O from -1.36 3.56 -1.17 to -1.69 2.48 0.11", "Hf from 0.53 -0.17 -4.08 to 0.50 0.62 -5.34", "O from -2.14 1.24 -0.96 to -2.19 0.94 -1.92"]}, "starting_structure": {"about": "36 atoms at and beneath the first contact, relaxed in r²SCAN. All places are in Cartesian Å, with x and y from the aim, and z from the host's top. The line of flight crosses x = y = 0 at z = -0.90.", "cell": [[11.87, 0.0, 0.0], [-4.945, 11.033, 0.0], [0.0, 0.0, 26.0]], "r²SCAN_gap_on_these_k-points_eV": 4.42, "atoms": ["O -1.91 -1.31 0.00", "O 4.36 2.36 0.00", "O 1.03 -2.23 -0.44", "O -4.57 1.45 -0.44", "O 1.62 1.37 -0.56", "Hf -3.43 -0.44 -0.90", "Hf 2.84 3.23 -0.90", "Hf 2.18 -4.12 -0.90", "O -2.14 1.24 -0.96", "O 3.46 -2.44 -0.96", "O -1.36 3.56 -1.17", "O 4.25 -0.12 -1.17", "O -2.02 -3.80 -1.17", "Hf 2.23 -0.70 -1.18", "Hf -3.38 2.98 -1.18", "Hf -0.82 -2.13 -1.43", "Hf -0.23 1.77 -1.48", "O 0.19 -0.24 -1.97", "O 0.99 3.34 -2.18", "O 0.33 -4.01 -2.18", "O -2.50 -1.20 -2.50", "O 3.76 2.48 -2.50", "O 2.28 -1.05 -3.14", "O -3.32 2.62 -3.14", "O -0.62 1.70 -3.54", "O -0.48 -2.09 -3.76", "Hf 0.53 -0.17 -4.08", "O 1.80 1.45 -4.22", "Hf 0.69 3.29 -4.30", "Hf 0.03 -4.06 -4.30", "Hf -2.52 -1.64 -4.49", "O -3.64 0.18 -4.62", "Hf -2.38 1.76 -4.77", "Hf 3.23 -1.92 -4.77", "O -1.22 -0.07 -5.28", "O 1.55 -0.98 -5.65"]}, "run_times": ["r²SCAN relaxation in VASP (144 atoms): 2,528 s on 32 vCPUs (Intel Xeon).", "single points of a free atom or molecule in VASP, in several spin states (r²SCAN) (1 atoms): 32 s on 16 vCPUs (AMD EPYC).", "a leg of a r²SCAN trajectory in VASP, 3 runs (145 atoms): 5,403 to 8,936 s each on 32 vCPUs (AMD EPYC).", "single points in VASP (r²SCAN, r²SCAN+rVV10, PBEsol, RPBE), 3 runs (144 to 145 atoms): 658 to 798 s each on 32 vCPUs (AMD EPYC, Intel Xeon).", "single points of a free atom or molecule in VASP, in several spin states (r²SCAN, r²SCAN+rVV10, PBEsol, RPBE) (1 atoms): 54 s on 16 vCPUs (AMD EPYC).", "r²SCAN relaxation in VASP, after an impact (145 atoms): 3,466 s on 32 vCPUs (AMD EPYC).", "r²SCAN single point in VASP, with Bader's charges by critic2 (144 atoms): 340 s on 32 vCPUs (Intel Xeon)."]}